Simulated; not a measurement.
{"formula": "Fr2NaAcI6", "space_group": "Fm-3m", "property": "effective masses", "method": {"name": "r²SCAN+rVV10 without spin–orbit coupling or phonons, as the bare bands' conductivity masses, averaged over each edge's carriers at 300 K", "program": "The DFT code and BoltzTraP2 26.3.1", "known_error": "In our tests against HSE06 with spin–orbit coupling, r²SCAN's mean masses were 8% off for the electrons of 12 semiconductors and 13% off for the holes of nine, which were mostly too light."}, "notes": ["The distance to the next band is the least at one k-point, among the states within 0.1 eV of the edge.", "Spin–orbit coupling on its heavy atoms can change the masses markedly.", "Spin–orbit coupling splits a degenerate valence top, and in our tests on nine cubic crystals made the holes' density-of-states mass 1.8 times lighter.", "The remaining notes are on the crystal's structure and ground state.", "Nearly all the compounds of Fr from which the hull is built are copies of like elements' compounds, so a missing competing phase is likelier than usual.", "The gap of a halide in r²SCAN+rVV10 is typically 25 to 35% too narrow, by our tests.", "With spin–orbit coupling a gap in r²SCAN+rVV10 is usually too narrow, so it needn't be nearer the real one than the gap without."], "values": {"electron_mass_mₑ": 0.59, "electron_density_of_states_mass_mₑ": 0.58, "effective_density_of_conduction_states_at_300_K_per_cm3": 1.1e+19, "conduction_bottom_at": "Γ", "distance_to_the_next_conduction_band_eV": 0.01, "hole_mass_mₑ": 1.5, "hole_density_of_states_mass_mₑ": 6.0, "effective_density_of_valence_states_at_300_K_per_cm3": 3.6e+20, "valence_top_at": "Γ", "distance_to_the_next_valence_band_eV": 0.0}, "structure": {"cell": {"a": 12.542}, "sites": [["Fr", "8c", 0.25, 0.25, 0.25], ["Na", "4a", 0, 0, 0], ["Ac", "4b", 0.5, 0.5, 0.5], ["I", "24e", 0.2442, 0, 0]], "relaxed_in": "r²SCAN+rVV10", "starting_structure": "a guess, made by putting other elements into another crystal's structure, with its cell estimated from like compounds, by learned potentials and a fit to DFT's volumes"}, "ground_state": {"method": "r²SCAN+rVV10", "program": "dft", "energy_above_hull_meV_per_atom": 48, "magnetic_order": "none"}, "notes_on_the_results": {"notes": ["Three bands meet at the valence top, to within 5 meV."]}, "run_times": {"this_property": ["r²SCAN+rVV10 single point with band energies, 2 runs (10 atoms, 3×3×3 k-mesh): 54 s (bands at 1 k-point) and 84 s (bands at 10 k-points) on 4 vCPUs (Intel Xeon).", "r²SCAN+rVV10 single point with band energies, 5 runs (10 atoms, 3×3×3 k-mesh): from 26 s (bands at 57 k-points) to 98 s (bands at 320 k-points) on 16 vCPUs, summing to 4.4 min.", "BoltzTraP2, band interpolation and Boltzmann transport (10 atoms, 10 bands, 261 irreducible k-points): 7 s on 4 vCPUs (Intel Xeon).", "Together these used 80 vCPU-minutes."]}}